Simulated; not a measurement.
{"reaction": "NbF5 + AlI3 → NbF4I + AlFI2", "what": "Exchange of ligands in the gas: F on Nb changes places with I on the Al of AlI3.", "about": "One reaction of two uncharged molecules in the gas. The first is a precursor for atomic layer or chemical vapour deposition, a fragment of one or the product of its earlier exchanges, and the other a co-reactant, etchant, by-product or radical that it may meet. Such reactions run where doses overlap, and are only analogues of those on a surface. The reaction was listed by rule, so the same pair may react faster in another way, and its molecules may never have been made. Each is taken as a monomer, though some, such as BH3 and many of Al's, dimerise. Formulas show which atoms are joined, and no multiple bonds.", "method": {"program": "PySCF 2.15.1, in Gaussian basis sets with density fitting. Elements beyond Kr have scalar-relativistic core potentials, and lighter ones no relativity.", "search": "The learned potential OrbMol-v2 searched each molecule's shapes, conformers and spins. It sought the path from random guesses with the bonds half made, and by drawing the free molecules together, and followed each saddle down on both sides. Isomers of one complex are taken to interconvert freely.", "structures": "The lowest few forms of each molecule and the lowest path's saddles were relaxed in ωB97X-D3(BJ), in def2-TZVP with def2-SVP on C and H. So were that path's intermediates, and the reactants' complex and the deepest one where the potential binds them by over 34 kJ/mol, in one whole spin. That functional also gave the harmonic vibrations (by finite differences), the dipoles, the Mayer bond orders and the Hirshfeld charges, whose free atoms are spherical, spin-restricted Hartree–Fock ones.", "energies": "Single points on those structures in def2-TZVPD, with no counterpoise correction. ωB97M-V is the main method, and each molecule has the spin that is lowest in it. Open shells are unrestricted, and so is a singlet saddle, pair's complex or molecule with a partly filled d shell, where ωB97X-D3(BJ) finds that lower. Those states were tested for stability only in that functional, from which the others start. The d⁰ molecules of Cr, Ru and Os were tested too, unless a doubt says otherwise, but are taken as open shells only where all four functionals prefer that by 8 kJ/mol or more, since exact exchange favours it. Other singlet molecules are restricted and untested. r²SCAN has no exact exchange, and usually puts barriers too low. Spin–orbit coupling is left out, but for the levels of free O, OH and halogen atoms, which are from separate first-order PBE0 runs in our DFT code.", "CCSD(T)": "On restricted Hartree–Fock orbitals with a frozen core, in def2-TZVPP, plus MP2's change on going to def2-QZVPP. It isn't extrapolated to a complete basis. Transition metals' outer s and p shells, and the d shells of Ga to Br and In to I, are correlated in these valence bases with no counterpoise correction, which overbinds their saddles and complexes (by up to 26 kJ/mol, or 39%, in a few tests in MP2).", "thermal_terms": "Ideal gases at 1 bar, of rigid rotors with unscaled harmonic vibrations, each in one conformer. The entropy of modes under about 100 cm⁻¹ is damped by Grimme's formula. All the methods share these terms.", "rates": "Transition-state theory from the free reactants over each saddle, with Eckart's tunnelling. That is in series with their meeting, as hard spheres 5 Å across, and with the products' parting, by detailed balance with such a meeting (or for a single product, with its falling apart at kT/h). They're forward rates, in the limit of high pressure, with any complex in a steady state. An error of 10 kJ/mol changes one eightfold at 300 °C. The shared entropies' error can be tenfold too, and isn't in the spread."}, "known_errors": ["Against measurements on small molecules, ωB97M-V missed three of our five marks. Its reaction enthalpies are off by 7 kJ/mol on average (8%) in 27 cases with no transition metal, which passed, and by 20 (24%) in 14 with one, which missed. Its 16 rates of abstraction are off threefold on average, which passed. Its 12 other rates are off twentyfold, and their changes between like cases by 106%, which missed. The worst are its only two of transition metals: Ti(NMe2)4 with NH3 is ten million times too slow, for no known reason, and Fe(CO)4 with H2, which changes spin, 20,000 times too fast. Its 20 activation energies are off by 7 kJ/mol (42%), which missed. In that order CCSD(T), which lacks that Ti case, is off by 6%, 16%, elevenfold, eightfold and 21%. Four more cases have no calculated rate. Nearly all the rates are of silanes and germanes, and none is of Mo, W, Ru, Rh or Ir, nor of an exchange between centres, a silylation, an addition to an oxo or a transfer of O.", "In 47 random cases with a rate, most of them small, a separate search from other random starts gave one over ten times higher in 1 (2%), by 300,000 times, and over ten times lower in 2.", "DFT refines only the potential's lowest saddle for a stage, unless that fails. "], "molecules": {"NbF5": {"spin": "singlet", "reacting_bonds": ["Nb–F 1.87 Å, order 0.93"], "charges_e": ["Nb +1.16"], "dipole_D": 0.01, "symmetry_number": 6}, "AlI3": {"spin": "singlet", "reacting_bonds": ["Al–I 2.43 Å, order 1.29"], "charges_e": ["Al +0.35"], "dipole_D": 0.01, "symmetry_number": 6}, "NbF4I": {"spin": "singlet", "reacting_bonds": ["Nb–I 2.59 Å, order 1.23"], "charges_e": ["Nb +0.98"], "dipole_D": 1.8, "symmetry_number": 2}, "AlFI2": {"spin": "singlet", "reacting_bonds": ["Al–F 1.64 Å, order 1.14"], "charges_e": ["Al +0.50"], "dipole_D": 0.93, "symmetry_number": 2}}, "reaction_enthalpy_at_298_K_kJ_mol": {"ωB97M-V": 13.1, "PW6B95-D3(BJ)": 6.8, "PBE0-D3(BJ)": 12.8, "r²SCAN-D4": 6.4, "CCSD(T)": 2.8, "range": "10.3 kJ/mol, 123% of their mean size", "signs": "agree"}, "of_which_zero_point_kJ_mol": -0.1, "reaction_entropy_at_298_K_J_mol_K": 21.6, "ωB97M-V_reaction_free_energy_at_1_bar_kJ_mol": {"100 °C": 4.9, "200 °C": 2.5, "300 °C": 0.1, "400 °C": -2.3}, "paths": [{"whole_spin": "singlet", "tries": 64, "path": "The lowest found. A lower one may exist.", "stages": [{"no_barrier": "On the potential the free reactants can fall together into an intermediate with both the old and the new bonds with no barrier. ωB97X-D3(BJ) single points at 22 places on that approach, from +0 to -137 kJ/mol over those molecules in their lowest spins, show none over 4 kJ/mol, though one between two of them wouldn't show, and that functional and basis tend to bind more than ωB97M-V does."}, {"no_barrier": "On the potential the free products can fall together into an intermediate with both the old and the new bonds with no barrier. ωB97X-D3(BJ) single points at 24 places on that approach, from +2 to -140 kJ/mol over those molecules in their lowest spins, show none over 4 kJ/mol, though one between two of them wouldn't show, and that functional and basis tend to bind more than ωB97M-V does."}], "lowest_complexes_found": [{"what": "the products' complex", "enthalpy_over_the_free_reactants_at_298_K_kJ_mol": {"ωB97M-V": -118.5, "PW6B95-D3(BJ)": -124.2, "PBE0-D3(BJ)": -110.2, "r²SCAN-D4": -125.5, "range": "15.3 kJ/mol, 13% of their mean size", "signs": "agree"}, "entropy_at_298_K_J_mol_K": -173.8, "parting": ["Nb–F 2.15 Å, order 0.33", "Al–I 5.12 Å, order 0.00"], "forming": ["Nb–I 2.58 Å, order 1.33", "Al–F 1.78 Å, order 0.66"], "other_bonds_between_the_two": ["F–Al 1.80 Å, order 0.63"], "charge_on_the_first_reactants_atoms_e": -0.08}, {"what": "an intermediate with both the old and the new bonds", "enthalpy_over_the_free_reactants_at_298_K_kJ_mol": {"ωB97M-V": -103.5, "PW6B95-D3(BJ)": -103.2, "PBE0-D3(BJ)": -95.9, "r²SCAN-D4": -98.2, "range": "7.6 kJ/mol, 8% of their mean size", "signs": "agree"}, "entropy_at_298_K_J_mol_K": -167.0, "parting": ["Nb–F 2.11 Å, order 0.35", "Al–I 2.60 Å, order 0.65"], "forming": ["Nb–I 2.88 Å, order 0.74", "Al–F 1.79 Å, order 0.63"], "charge_on_the_first_reactants_atoms_e": 0.0}]}], "rates": {"no_saddle": "The methods enter only by the reaction's free energy, so their agreement says nothing of the rate's error.", "°C": [100, 200, 300, 400], "log10_rate_constant_cm3_per_molecule_and_s": {"ωB97M-V": [-10.5, -10.1, -9.9, -9.8], "PW6B95-D3(BJ)": [-9.9, -9.8, -9.7, -9.7], "PBE0-D3(BJ)": [-10.5, -10.1, -9.9, -9.8], "r²SCAN-D4": [-9.9, -9.8, -9.7, -9.7], "CCSD(T)": [-9.8, -9.7, -9.7, -9.6], "range": [0.7, 0.4, 0.2, 0.2]}, "ωB97M-V_log10_chance_per_collision": [-0.8, -0.5, -0.3, -0.2], "ωB97M-V_limited_at_300_°C_by": "the products' parting, so this is only a ceiling, and the need to line up can make the real rate far lower"}, "run_times": ["search over shapes, conformers and spins, with the learned potential OrbMol-v2, 4 runs (4 to 6 atoms): 13 to 26 s each on 4 vCPUs (AMD EPYC).", "ωB97X-D3(BJ) relaxations and vibrations, and single points in four functionals, in PySCF, 4 runs (4 to 6 atoms): 112 to 665 s each on 8 vCPUs (AMD EPYC).", "search for a reaction's path, with the learned potential OrbMol-v2 (10 atoms): 284 s on 16 vCPUs (AMD EPYC).", "ωB97X-D3(BJ) single points along a path, in PySCF, 2 runs (10 atoms): 577 to 581 s each on 16 vCPUs (AMD EPYC).", "ωB97X-D3(BJ) relaxation of a complex, its vibrations, and single points in four functionals, in PySCF, 2 runs (10 atoms): 1,121 to 1,577 s each on 16 vCPUs (AMD EPYC, Intel Xeon).", "CCSD(T) in a triple-zeta basis, and MP2 in that and a quadruple-zeta one, in PySCF, 3 runs (4 to 6 atoms): 117 to 463 s each on 8 vCPUs (AMD EPYC).", "CCSD(T) in a triple-zeta basis, and MP2 in that and a quadruple-zeta one, in PySCF (6 atoms): 521 s on 16 vCPUs (AMD EPYC)."]}